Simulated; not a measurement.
{"material": "I4₁/amd TbPO₄(100) on I4/mcm BaTe₂(101)", "family": "junctions of semiconductors and insulators", "design": {"substrate": "BaTe2", "film": "TbPO4", "fit": 1}, "method": "One abrupt interface between two stoichiometric slabs in vacuum, at 0 K, with the film strained to the substrate. Indices are on the axes of each space group's standard setting. Each crystal was relaxed beforehand in r²SCAN+rVV10 in VASP. The learned potential PET-MAD ranked its faces and endings, and with D3 chose the arrangement, and but for magnetic metals and some other magnets set the film's thinning and inner displacements and each slab's far face, which DFT holds as they are. r²SCAN+rVV10 in our DFT code (PAW, 480 eV, dipole correction) relaxed up to 6 Å on each side of the interface, and the same atoms of each slab alone, for up to three pairs of endings. The values are those of the pair with the highest work of separation less the cost of its two cuts, which is the potential's less what the bare slabs gain in DFT. Band edges are those of the unstrained bulk crystals in HSE06, plus any spin–orbit shift from r²SCAN in VASP, lined up by the atoms' potentials in each slab's middle, and followed to the interface along any field there.", "check_against_measurements": {"summary": "The valence offsets were compared with published measurements on 103 pairs, whatever face was measured, and the conduction offsets on 40, many of them derived from measured gaps. They were 0.91 and 0.93 eV off (root mean square). Half of the valence offsets were within 0.38 eV, but 19 missed by over 1 eV, and the worst by 3.9 eV. Sorted afterwards, those with a face that is said to be made neutral by a partly filled plane, or with a warning of a field, did no better than predicting no change, and those with a gap of over 6 eV were about 1.2 eV off. The work and the dipole are unchecked. About a fifth of the library was added after this comparison: most of its magnets, ordered alloys and semimetals, every crystal of over 24 atoms, and those with Pr, Nd or a noble gas.", "properties": {"valence offset": {"bar": "missed, with a mean error in a change of 0.92 eV, against a bar of 0.35 and 1.76 for predicting no change", "least_change_taken_as_resolved": "0.95 eV"}, "conduction offset": {"bar": "missed, with a mean error in a change of 0.70 eV, against a bar of 0.35 and 1.42 for predicting no change", "least_change_taken_as_resolved": "0.95 eV"}}}, "known_limit": "Where our DFT code holds a lanthanide's 4f shell in the core, it uses pslibrary's PAW files with an added f projector. That projector was set by agreement with VASP, so a repeat in VASP isn't wholly independent.", "warnings": ["The 4f electrons of Tb are held in the core, as for a trivalent atom, by pslibrary's PAW files with an added f projector that was set by agreement with VASP.", "Nothing tests how far the two crystals would react in time, or whether this interface could be grown. Other faces, endings or oxygen contents can give very different values."], "caution": "Some of these results are doubtful; see the notes after them.", "substrate": {"formula": "BaTe2", "space_group": "I4/mcm", "lattice_lengths_A": [7.206, 7.206, 8.941], "face": "(101)", "cells_in_the_ending": 1, "outer_planes_before_relaxing": "Te, Ba at 0.6 Å, Te at 1.3 Å, Te at 2.8 Å", "on_the_relaxed_bare_face": "each element's outermost atom lies at a depth of 0.0 Å for Te and 0.7 Å for Ba", "hse06_gap_eV": 1.08, "r2scan_rvv10_gap_without_spin_orbit_coupling_eV": 0.75, "spin_orbit_coupling_included": true, "bare_ionisation_energy_eV": 4.45, "bare_electron_affinity_eV": 3.37}, "film": {"formula": "TbPO4", "space_group": "I4_1/amd", "lattice_lengths_A": [6.882, 6.882, 6.04], "face": "(100)", "cells_in_the_ending": 1, "outer_planes_before_relaxing": "O₂, Tb₂P₂O₄ at 1.2 Å, O₂ at 2.4 Å", "on_the_relaxed_bare_face": "each element's outermost atom lies at a depth of 0.0 Å for O, 1.1 Å for P and 1.2 Å for Tb", "note": "The lattice lengths are the unstrained crystal's, and the bare levels the strained film's.", "hse06_gap_eV": 7.91, "r2scan_rvv10_gap_without_spin_orbit_coupling_eV": 6.7, "spin_orbit_coupling_included": true, "bare_ionisation_energy_eV": 8.77, "bare_electron_affinity_eV": 0.86}, "fit": "2 cells of TbPO₄(100) on 2 of BaTe₂(101), with [010] along [11-1], in 82.8 Å² and 192 atoms; the film is strained by +3.7% and −4.0% in the plane and +0.0% along its normal", "values": {"valence_offset_eV": -3.8, "conduction_offset_eV": 3.03, "work_of_separation_J_per_m2": 0.93, "shortest_distance_across_A": 2.64, "interface_dipole_eV": 0.53, "alignment": "straddling (type I), with the lower conduction edge in BaTe₂ and the higher valence edge in BaTe₂"}, "standard_errors": {}, "definitions": {"valence_offset_eV": "The film's valence edge less the substrate's.", "conduction_offset_eV": "The film's conduction edge less the substrate's.", "work_of_separation_J_per_m2": "The energy to part the interface into two relaxed slabs, with the film still strained.", "shortest_distance_across_A": "The shortest distance between an atom of the substrate and one of the film.", "interface_dipole_eV": "How far joining raises the film's levels against the substrate's, from where a common vacuum level puts them."}, "search": ["the learned potential PET-MAD, with D3's dispersion, relaxed 32 placings, and has a work of separation of 0.94 J/m² for this one", "BaTe₂ ends, before relaxing and in one cell of its face, in Te, Ba at 0.6 Å, Te at 1.3 Å, Te at 2.8 Å", "TbPO₄ ends, before relaxing and in one cell of its face, in O₂, Tb₂P₂O₄ at 1.2 Å, O₂ at 2.4 Å", "the potential has no spin, and was given Y in place of Tb"], "other_endings": [], "bonding": "shortest distance across 2.64 Å (O–Ba, the film's atom first); contacts within 1.17 times their covalent radii and 0.7 Å of both atoms' shortest: O–Ba 6.0 per nm² at 2.64–3.22 Å, Tb–Te 4.8 per nm² at 3.29–3.53 Å", "structure": {"cell_A": [[6.779, 0.0, 0.0], [0.882, 12.208, 0.0], [0.0, 0.0, 56.0]], "symbols": "Te Ba Te Te Ba Te Te Ba Te Te Ba Te Te Ba Te Te Ba Te Te Ba Te Te Ba Te Te Ba Te Te Ba Te Te Ba Te Te Ba Te Te Ba Te Te Ba Te Te Ba Te Te Ba Te O O Tb Tb P P O O O O O O O O Tb Tb P P O O O O O O O O Tb Tb P P O O O O O O O O Tb Tb P P O O O O O O O O Tb Tb P P O O O O O O O O Tb Tb P P O O O O O O O O Tb Tb P P O O O O O O O O Tb Tb P P O O O O O O O O Tb Tb P P O O O O O O O O Tb Tb P P O O O O O O O O Tb Tb P P O O O O O O O O Tb Tb P P O O O O O O", "substrate_atoms": 48, "positions_from_the_learned_potential_A": [[1.21, 11.96, 6.93], [4.34, 2.07, 7.66], [1.76, 4.55, 8.08], [6.55, 3.31, 9.93], [4.15, 5.92, 10.4], [3.69, 0.81, 11.04], [3.68, 3.11, 12.63], [7.07, 4.07, 13.27], [0.9, 0.6, 13.9], [2.63, 5.69, 15.44], [3.24, 2.22, 16.07], [6.63, 3.18, 16.71], [6.63, 5.51, 18.24], [6.19, 0.37, 18.88], [3.85, 3.01, 19.51], [1.75, 1.99, 21.05], [6.19, 4.63, 21.68], [2.8, 5.59, 22.32], [5.82, 1.82, 23.85], [2.41, 2.73, 24.37], [6.65, 5.02, 26.02], [3.92, 3.96, 27.2], [5.3, 0.52, 27.39], [1.13, 3.13, 27.59], [4.15, 5.86, 6.93], [1.39, 8.18, 7.66], [5.59, 10.65, 8.08], [3.61, 9.41, 9.93], [1.2, 12.03, 10.4], [0.74, 6.91, 11.04], [0.73, 9.21, 12.63], [4.12, 10.18, 13.27], [4.73, 6.71, 13.9], [6.46, 11.8, 15.44], [7.07, 8.33, 16.07], [3.68, 9.29, 16.71], [3.68, 11.62, 18.24], [3.24, 6.48, 18.88], [0.9, 9.11, 19.51], [5.58, 8.1, 21.05], [3.24, 10.73, 21.68], [6.63, 11.69, 22.32], [2.75, 7.85, 23.99], [6.17, 8.97, 24.58], [3.88, 11.61, 24.97], [1.86, 10.48, 26.55], [2.51, 7.19, 27.59], [5.81, 9.31, 27.94], [0.85, 9.42, 49.07], [4.19, 9.88, 49.07], [3.93, 5.73, 47.83], [0.67, 7.47, 47.83], [0.47, 4.33, 47.95], [4.13, 8.88, 47.95], [6.11, 5.37, 47.97], [5.27, 7.83, 47.96], [1.69, 5.32, 47.95], [2.92, 7.89, 47.95], [4.19, 9.77, 46.66], [0.85, 9.54, 46.66], [3.99, 6.38, 45.66], [0.61, 6.83, 45.66], [0.78, 8.91, 44.46], [3.82, 4.29, 44.46], [4.08, 7.35, 44.46], [0.52, 5.86, 44.46], [2.92, 8.36, 44.45], [1.68, 4.85, 44.45], [5.31, 8.28, 44.46], [6.07, 4.93, 44.46], [0.58, 6.81, 43.25], [4.01, 6.4, 43.25], [0.84, 9.45, 42.22], [4.2, 9.86, 42.22], [3.94, 5.84, 41.02], [0.66, 7.36, 41.02], [0.46, 4.3, 41.02], [4.14, 8.9, 41.02], [6.08, 5.31, 41.02], [5.3, 7.9, 41.02], [1.69, 5.24, 41.02], [2.91, 7.96, 41.02], [4.19, 9.86, 39.81], [0.85, 9.45, 39.81], [4.01, 6.4, 38.78], [0.59, 6.81, 38.78], [0.77, 8.89, 37.58], [3.83, 4.31, 37.58], [4.07, 7.36, 37.57], [0.53, 5.85, 37.58], [2.91, 8.36, 37.57], [1.69, 4.84, 37.58], [5.3, 8.29, 37.58], [6.08, 4.91, 37.58], [0.58, 6.81, 36.37], [4.01, 6.4, 36.37], [0.84, 9.45, 35.34], [4.2, 9.86, 35.34], [3.94, 5.85, 34.17], [0.65, 7.37, 34.16], [0.47, 4.31, 34.14], [4.12, 8.92, 34.12], [6.09, 5.31, 34.13], [5.28, 7.91, 34.11], [1.7, 5.23, 34.14], [2.9, 7.98, 34.14], [4.18, 9.89, 32.92], [0.86, 9.44, 32.93], [3.88, 6.41, 31.96], [0.64, 6.77, 31.93], [0.72, 8.84, 30.75], [3.89, 4.37, 30.73], [4.07, 7.38, 30.77], [0.59, 5.82, 30.72], [2.94, 8.42, 30.56], [1.72, 4.77, 30.75], [5.3, 8.29, 30.97], [6.12, 4.88, 30.7], [0.72, 6.75, 29.52], [4.09, 6.44, 29.56], [0.41, 3.32, 49.07], [3.75, 3.78, 49.07], [4.37, 11.84, 47.83], [0.23, 1.36, 47.83], [0.91, 10.43, 47.95], [3.69, 2.77, 47.95], [6.55, 11.47, 47.97], [4.83, 1.73, 47.96], [2.13, 11.42, 47.95], [2.48, 1.78, 47.95], [3.75, 3.67, 46.66], [0.41, 3.43, 46.66], [3.55, 0.28, 45.66], [0.17, 0.72, 45.66], [0.34, 2.81, 44.46], [4.26, 10.4, 44.46], [3.64, 1.24, 44.46], [0.96, 11.96, 44.46], [2.48, 2.25, 44.45], [2.12, 10.95, 44.45], [4.87, 2.17, 44.46], [6.51, 11.03, 44.46], [0.14, 0.7, 43.25], [3.57, 0.29, 43.25], [0.4, 3.35, 42.22], [3.76, 3.76, 42.22], [4.38, 11.94, 41.02], [0.22, 1.26, 41.02], [0.9, 10.41, 41.02], [3.7, 2.8, 41.02], [6.52, 11.41, 41.02], [4.86, 1.79, 41.02], [2.13, 11.35, 41.02], [2.47, 1.86, 41.02], [3.75, 3.76, 39.81], [0.4, 3.34, 39.81], [3.57, 0.29, 38.78], [0.15, 0.7, 38.78], [0.33, 2.79, 37.58], [4.27, 10.42, 37.58], [3.63, 1.25, 37.57], [0.97, 11.95, 37.58], [2.47, 2.26, 37.57], [2.13, 10.95, 37.58], [4.86, 2.19, 37.58], [6.52, 11.01, 37.58], [0.14, 0.7, 36.37], [3.57, 0.29, 36.37], [0.4, 3.35, 35.34], [3.76, 3.76, 35.34], [4.39, 11.95, 34.14], [0.22, 1.25, 34.17], [0.92, 10.4, 34.14], [3.7, 2.8, 34.13], [6.54, 11.41, 34.12], [4.85, 1.79, 34.13], [2.15, 11.34, 34.15], [2.46, 1.87, 34.12], [3.79, 3.77, 32.93], [0.38, 3.34, 32.94], [3.55, 0.34, 31.89], [0.29, 0.68, 31.94], [0.38, 2.74, 30.79], [4.32, 10.47, 30.67], [3.68, 1.28, 30.68], [1.0, 11.93, 30.74], [2.54, 2.32, 30.61], [2.13, 10.89, 30.63], [4.91, 2.24, 30.71], [6.54, 11.01, 30.87], [0.09, 0.67, 29.55], [3.68, 0.34, 29.47]], "relaxed_positions_A": [[1.21, 11.96, 6.93], [4.34, 2.07, 7.66], [1.76, 4.55, 8.08], [6.55, 3.31, 9.93], [4.15, 5.92, 10.4], [3.69, 0.81, 11.04], [3.68, 3.11, 12.63], [7.07, 4.07, 13.27], [0.9, 0.6, 13.9], [2.63, 5.69, 15.44], [3.24, 2.22, 16.07], [6.63, 3.18, 16.71], [6.63, 5.51, 18.24], [6.19, 0.37, 18.88], [3.85, 3.01, 19.51], [1.75, 1.99, 21.05], [6.19, 4.63, 21.68], [2.8, 5.59, 22.32], [5.81, 1.83, 23.86], [2.4, 2.72, 24.36], [6.63, 5.01, 26.11], [3.94, 3.97, 27.21], [5.28, 0.51, 27.37], [1.11, 3.05, 27.58], [4.15, 5.86, 6.93], [1.39, 8.18, 7.66], [5.59, 10.65, 8.08], [3.61, 9.41, 9.93], [1.2, 12.03, 10.4], [0.74, 6.91, 11.04], [0.73, 9.21, 12.63], [4.12, 10.18, 13.27], [4.73, 6.71, 13.9], [6.46, 11.8, 15.44], [7.07, 8.33, 16.07], [3.68, 9.29, 16.71], [3.68, 11.62, 18.24], [3.24, 6.48, 18.88], [0.9, 9.11, 19.51], [5.58, 8.1, 21.05], [3.24, 10.73, 21.68], [6.63, 11.69, 22.32], [2.7, 7.84, 24.0], [6.14, 8.99, 24.54], [3.87, 11.62, 24.97], [1.81, 10.48, 26.51], [2.52, 7.23, 27.59], [5.79, 9.29, 27.94], [0.84, 9.42, 49.09], [4.19, 9.88, 49.09], [3.93, 5.73, 47.86], [0.67, 7.47, 47.86], [0.47, 4.33, 47.97], [4.12, 8.87, 47.97], [6.1, 5.37, 47.99], [5.27, 7.83, 47.99], [1.68, 5.31, 47.98], [2.91, 7.88, 47.98], [4.19, 9.77, 46.69], [0.84, 9.53, 46.69], [3.98, 6.38, 45.69], [0.61, 6.82, 45.68], [0.77, 8.91, 44.49], [3.81, 4.29, 44.48], [4.07, 7.35, 44.49], [0.52, 5.86, 44.49], [2.92, 8.36, 44.47], [1.67, 4.85, 44.47], [5.31, 8.27, 44.49], [6.06, 4.93, 44.49], [0.58, 6.81, 43.28], [4.01, 6.39, 43.28], [0.84, 9.45, 42.25], [4.19, 9.86, 42.25], [3.93, 5.84, 41.04], [0.65, 7.36, 41.04], [0.46, 4.3, 41.04], [4.13, 8.9, 41.04], [6.08, 5.31, 41.04], [5.29, 7.89, 41.04], [1.68, 5.24, 41.04], [2.9, 7.96, 41.04], [4.19, 9.86, 39.84], [0.84, 9.45, 39.84], [4.01, 6.4, 38.81], [0.58, 6.81, 38.81], [0.76, 8.89, 37.6], [3.82, 4.31, 37.6], [4.07, 7.35, 37.6], [0.52, 5.85, 37.6], [2.91, 8.36, 37.6], [1.68, 4.84, 37.6], [5.29, 8.29, 37.6], [6.07, 4.91, 37.6], [0.58, 6.81, 36.4], [4.01, 6.39, 36.4], [0.84, 9.45, 35.37], [4.19, 9.86, 35.36], [3.93, 5.85, 34.18], [0.65, 7.36, 34.16], [0.46, 4.3, 34.16], [4.12, 8.92, 34.15], [6.08, 5.31, 34.16], [5.27, 7.9, 34.14], [1.7, 5.22, 34.17], [2.89, 7.99, 34.16], [4.18, 9.89, 32.94], [0.84, 9.44, 32.95], [3.85, 6.41, 31.96], [0.64, 6.76, 31.94], [0.71, 8.85, 30.73], [3.88, 4.37, 30.71], [4.07, 7.37, 30.77], [0.58, 5.82, 30.72], [2.94, 8.41, 30.56], [1.71, 4.76, 30.75], [5.29, 8.27, 30.99], [6.11, 4.89, 30.7], [0.73, 6.76, 29.53], [4.08, 6.43, 29.57], [0.4, 3.32, 49.09], [3.75, 3.78, 49.09], [4.37, 11.83, 47.86], [0.22, 1.36, 47.86], [0.91, 10.43, 47.97], [3.68, 2.77, 47.97], [6.54, 11.47, 47.99], [4.83, 1.73, 47.99], [2.12, 11.42, 47.98], [2.47, 1.78, 47.98], [3.75, 3.66, 46.69], [0.4, 3.43, 46.69], [3.54, 0.27, 45.69], [0.17, 0.72, 45.68], [0.33, 2.81, 44.49], [4.25, 10.4, 44.48], [3.63, 1.24, 44.49], [0.96, 11.96, 44.49], [2.48, 2.25, 44.47], [2.11, 10.95, 44.47], [4.87, 2.17, 44.49], [6.5, 11.03, 44.49], [0.14, 0.7, 43.28], [3.57, 0.29, 43.28], [0.4, 3.34, 42.25], [3.75, 3.75, 42.25], [4.37, 11.94, 41.04], [0.21, 1.26, 41.04], [0.9, 10.41, 41.04], [3.69, 2.8, 41.04], [6.52, 11.41, 41.04], [4.85, 1.79, 41.04], [2.13, 11.35, 41.04], [2.46, 1.86, 41.04], [3.75, 3.75, 39.84], [0.4, 3.34, 39.84], [3.57, 0.29, 38.81], [0.14, 0.7, 38.81], [0.32, 2.79, 37.6], [4.26, 10.41, 37.6], [3.63, 1.25, 37.6], [0.96, 11.95, 37.6], [2.47, 2.26, 37.6], [2.12, 10.95, 37.6], [4.85, 2.19, 37.6], [6.51, 11.01, 37.6], [0.14, 0.7, 36.4], [3.57, 0.29, 36.4], [0.4, 3.34, 35.37], [3.75, 3.75, 35.36], [4.38, 11.95, 34.15], [0.22, 1.25, 34.18], [0.91, 10.4, 34.16], [3.69, 2.81, 34.15], [6.53, 11.41, 34.15], [4.84, 1.79, 34.16], [2.14, 11.33, 34.17], [2.45, 1.88, 34.14], [3.78, 3.76, 32.94], [0.37, 3.34, 32.96], [3.53, 0.34, 31.9], [0.29, 0.68, 31.95], [0.37, 2.74, 30.77], [4.31, 10.46, 30.67], [3.67, 1.27, 30.68], [0.99, 11.93, 30.75], [2.54, 2.31, 30.61], [2.12, 10.89, 30.64], [4.9, 2.23, 30.72], [6.53, 11.02, 30.89], [0.08, 0.67, 29.55], [3.67, 0.33, 29.48]], "largest_force_eV_per_A": 0.014}, "notes_on_the_results": {"warnings": ["The slab of BaTe₂ carries a field, by which its levels are put 0.29 eV lower at the interface than in its middle. The values are less sure for that.", "Alone, the slab of BaTe₂ has states deep in its gap, as a face that isn't fully reconstructed does. Its bare levels, the dipole and the work may therefore be far from a real surface's, and so may the line-up where the crystals hardly bond.", "The joined cell has next to no gap in r²SCAN, so the offsets depend on how the states there are filled.", "The joined cell has rearranged, moving an atom of Te in BaTe₂ by 1.4 Å, and another search could end elsewhere.", "Alone, the slab of BaTe₂ has rearranged, moving an atom of Te by 1.6 Å. Its bare levels are that slab's, and the work is measured against it."]}, "run_times": ["structure search with the learned potential PET-MAD and D3 (192 atoms): 468 s on 16 vCPUs (Intel Xeon).", "r²SCAN+rVV10 potentials and edges of a bulk crystal in our DFT code, 2 runs (6 to 12 atoms): 5 to 13 s each on 16 vCPUs (AMD EPYC, Intel Xeon).", "HSE06 band edges of a bulk crystal in our DFT code (6 atoms): 25 s on 16 vCPUs (AMD EPYC).", "HSE06 band edges of a bulk crystal in our DFT code (12 atoms): 36 s on 16 vCPUs (AMD EPYC).", "r²SCAN+rVV10 relaxation of a slab in our DFT code, 3 runs (48 to 192 atoms): 70 to 2,004 s each on 16 vCPUs (AMD EPYC, Intel Xeon).", "r²SCAN+rVV10 single point of a slab in our DFT code, 3 runs (48 to 192 atoms): 39 to 493 s each on 16 vCPUs (AMD EPYC, Intel Xeon)."]}